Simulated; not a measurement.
{"formula": "Ni6BP2", "space_group": "P-62m", "property": "plasma frequency and Fermi velocity", "method": {"name": "r²SCAN", "program": "The DFT code and BoltzTraP2 26.3.1", "known_error": "In our tests on 28 metals, its plasma frequencies missed the measured ones by 13% in the median and were mostly too high, most of all in the magnets Fe and FeSn, at 1.7 and 2.6 times the measured."}, "notes": ["BoltzTraP2 interpolated the bands from 209 irreducible k-points. The sums over the Fermi surface are at 300 K, without spin–orbit coupling. The plasma frequency is Drude's, unscreened. All electrons are taken to have one mean free path λ, which isn't calculated. Correlations that make electrons heavier are left out."], "structure": {"cell": {"a": 5.755, "c": 3.131}, "sites": [["Ni", "3f", 0.3902, 0, 0], ["Ni", "3g", 0.7495, 0, 0.5], ["B", "1a", 0, 0, 0], ["P", "2d", "1/3", "2/3", 0.5]], "relaxed_in": "r²SCAN", "starting_structure": "a guess, made by putting other elements into another crystal's structure, and relaxing or resizing it with learned potentials"}, "values": {"plasma_frequency_eV": 3.8, "rms_fermi_velocity_1e5_m_per_s": 5.04, "resistivity_times_mean_free_path_1e-16_ohm_m2": 17.8, "lowest_plasma_frequency_eV": 3.09, "highest_plasma_frequency_eV": 4.11, "resistivity_times_mean_free_path_along_best_axis_1e-16_ohm_m2": 15.3, "resistivity_times_mean_free_path_along_worst_axis_1e-16_ohm_m2": 26.4}, "ground_state": {"method": "r²SCAN", "program": "dft", "energy_above_hull_meV_per_atom": 0, "magnetic_order": "none"}, "notes_on_the_results": {"notes": ["The plasma frequency is 4.11 eV in the ab plane and 3.09 along c, with a root mean square of 3.80. On their own k-mesh, these sums have 0.22 states per eV and atom at the Fermi level.", "The resistivity times λ is 15.3 × 10⁻¹⁶ Ω m² in the ab plane and 26.4 along c, with a harmonic mean of 17.8."]}, "run_times": {"this_property": ["r²SCAN single point with band energies, 2 runs (9 atoms, 637 k-points): 24 s (bands at 80 k-points) and 30 s (bands at 209 k-points) on 4 vCPUs (AMD EPYC).", "r²SCAN single point with band energies (9 atoms, 637 k-points, bands at 320 k-points): 14 s on 16 vCPUs (AMD EPYC).", "BoltzTraP2, band interpolation and Boltzmann transport, 2 runs (9 atoms, 5 bands): 4 s (209 irreducible k-points) and 5 s (80 irreducible k-points) on 4 vCPUs (AMD EPYC).", "Together these used 7.9 vCPU-minutes."]}}